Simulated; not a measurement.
{"formula": "La3As5O12", "space_group": "I-43m", "property": "orbital make-up of the electronic states", "method": {"name": "r²SCAN, with Löwdin's projections of the states", "program": "our DFT code", "known_error": "In our tests on 61 crystals, our DFT code and VASP agreed within 0.05 eV on a centre and 1 point on a share nine times in ten, but another choice of orbitals often changes a share by 10 to 60% of itself, and typically moves a centre by 0.1 eV, or by 0.3 for an early metal's d and 0.7 for a metal's p."}, "notes": ["Our DFT code projects the states on free atoms' orbitals, made orthogonal by Löwdin's method, and our own script averages over energy, so counts and shares are approximate.", "A shell's centre is the mean energy of the middle 80% of its filled states, over all its element's atoms, and its marks are the means around their 10% and 90% points. Its count includes its share of the bonds, so a formally empty shell has one too.", "What a shell has below the lowest energy that is counted, as in the 2s bands of N, O and F, is left out, so its count can be short.", "Energies are from the valence-band top, and states are counted down to −12 eV, or −17 for As 4s. A shell may have gaps between its marks, so its centre is a mean and needn't be a level. Weight in a distant band can pull a mark far out, and the centre too.", "The shares of the highest filled and the lowest empty state are means over any states that are degenerate with them. Those within 0.3 eV can differ, since a flatter band nearby can outweigh that state.", "The rest of the states lies in shells that aren't named, such as most elements' outer s, or in no orbital, as between the atoms. Most metals' empty p shells aren't projected on, so their neighbours' counts and shares take in part of that weight.", "The d shell of La is wide enough to take in part of the neighbours' states, so its weight in the filled states can be too high.", "The f shell of La is empty in the free atom, so its count is mixed in from other states, and its weight in the filled states depends much on the projection.", "r²SCAN puts the empty f levels of La too low, so their share of the lowest empty states can be too high.", "The remaining notes are on the crystal's structure and ground state.", "The gap in r²SCAN is typically 20 to 30% too narrow, by our tests."], "caution": "The crystal's structure or ground state is in some doubt; see the notes after the results.", "values": {"filled_shells": {"La 5d": {"electrons_per_atom": 1.1, "centre_eV": -3.62, "lower_mark_eV": -6.2, "upper_mark_eV": -1.8}, "La 4f": {"electrons_per_atom": 0.2, "centre_eV": -2.69, "lower_mark_eV": -5.6, "upper_mark_eV": -1.1}, "As 4s": {"electrons_per_atom": 1.4, "centre_eV": -7.28, "lower_mark_eV": -10.4, "upper_mark_eV": -0.7}, "As 4p": {"electrons_per_atom": 1.7, "centre_eV": -3.86, "lower_mark_eV": -5.9, "upper_mark_eV": -0.6}, "O 2p": {"electrons_per_atom": 4.8, "centre_eV": -3.12, "lower_mark_eV": -6.3, "upper_mark_eV": -1.3}}, "shares_within_0.3_eV_of_the_valence_band_top_percent": {"O 2p": 53, "As 4p": 25, "As 4s": 18, "La 5d": 1, "La 4f": 1, "the rest": 3}, "shares_within_0.3_eV_of_the_conduction_band_bottom_percent": {"La 5d": 62, "As 4p": 15, "La 4f": 10, "O 2p": 6, "As 4s": 2, "the rest": 4}, "shares_of_the_highest_filled_state_percent": {"O 2p": 54, "As 4p": 23, "As 4s": 19, "the rest": 3}, "shares_of_the_lowest_empty_state_percent": {"La 5d": 78, "As 4p": 7, "La 4f": 5, "As 4s": 4, "O 2p": 3, "the rest": 3}}, "structure": {"cell": {"a": 10.937}, "sites": [["La", "12d", 0.25, 0.5, 0], ["As", "8c", 0.2556, 0.2556, 0.2556], ["As", "12e", 0.2852, 0, 0], ["O", "24g", 0.0883, 0.0883, 0.3854], ["O", "24g", 0.1421, 0.1421, 0.6745]], "relaxed_in": "r²SCAN", "starting_structure": "a guess, made by putting other elements into a known structure and scaling its cell"}, "ground_state": {"method": "r²SCAN", "program": "our DFT code", "energy_above_hull_meV_per_atom": 88, "magnetic_order": "none"}, "notes_on_the_results": {"notes": ["The remaining notes are on the crystal's structure and ground state.", "Another structure of this formula, one built by analogy with a form of Gd₃As₅O₁₂, in space group R3m, lies 14 meV per atom below the crystal."]}, "run_times": {"this_property": ["Our DFT code, r²SCAN single point with density of states (40 atoms, 4×4×4 k-mesh, 7×7×7 k-mesh for the density of states): 2.2 min on 16 vCPUs (Intel Xeon)."]}}